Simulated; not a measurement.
{"formula": "Rb5Nb2S4Br9", "space_group": "Immm", "property": "Bader charges", "method": {"name": "r²SCAN+rVV10, with Bader's analysis of the density", "program": "our DFT code", "known_error": "In our tests on over 100 crystals, our DFT code's and VASP's mean charges of an element differed by 0.01 e in the median, and by about 0.3 e at most, in perchlorates, where our DFT code's match a calculation with all the electrons."}, "notes": ["Sites are numbered by element in the order of the structure's list, and are given only where an element's atoms differ by 0.05 e or more.", "A Bader charge is not an oxidation state: in a salt it's usually smaller, and in an alloy it also counts how the atoms share the space.", "Our own script averages the atoms' charges, and gives any maximum of the density on a bond between two like atoms of a non-metal or metalloid to those atoms.", "The remaining notes are on the crystal's structure and ground state.", "The gap in r²SCAN+rVV10 is typically 20 to 30% too narrow, by our tests."], "structure": {"cell": {"a": 7.251, "b": 10.454, "c": 16.154}, "sites": [["Rb", "2a", 0, 0, 0], ["Rb", "8l", 0, 0.2774, 0.3393], ["Nb", "4j", 0.5, 0, 0.4107], ["S", "8n", 0.2448, 0.4037, 0], ["Br", "2b", 0, 0.5, 0.5], ["Br", "8l", 0, 0.2409, 0.1319], ["Br", "8m", 0.2512, 0, 0.2876]], "relaxed_in": "r²SCAN+rVV10", "starting_structure": "a guess, made by putting other elements into another crystal's structure, and relaxing or resizing it with learned potentials"}, "values": {"mean_charges_e": {"Rb": 0.85, "Nb": 1.79, "S": -0.41, "Br": -0.69}, "charges_of_unlike_sites_e": {"Br1": -0.84, "Br2": -0.66, "Br3": -0.67}, "mean_basin_volumes_Å3": {"Rb": 28.4, "Nb": 12.4, "S": 24.8, "Br": 38.3}}, "ground_state": {"method": "r²SCAN+rVV10", "program": "our DFT code", "energy_above_hull_meV_per_atom": 0, "magnetic_order": "none"}, "run_times": {"this_property": ["Our DFT code, r²SCAN+rVV10 single point with Bader charges (20 atoms, 72 k-points): 23 s on 16 vCPUs (Intel Xeon)."]}}